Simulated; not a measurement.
{"reaction": "MoOF4 + SiCl(OSiH3)3 → Mo(OSi(OSiH3)3)ClF4", "site": "SiCl(OSiH3)3 stands for a chloride. The surface is silica.", "what": "Addition across Mo=O. It breaks Si–Cl, and makes Mo–Cl and Si–O.", "about": "In area-selective deposition, unwanted growth often starts at a few sites or flaws of the surface that should stay bare. This is one first reaction at such a site, of a precursor, a fragment of one, an inhibitor, a co-reactant or a by-product. The second reactant is a small molecule that stands for one site of a surface, and its other groups only cap the bonds that would go on into the solid. It's free in the gas, so it lacks the solid's stiffness, crowding and neighbouring sites, and a cap that bends round and binds can set a value or a trend. Each molecule is taken as a monomer, though some dimerise, as many of Al's do. The entropies and rates are those of two free molecules, so they don't give a chance of sticking to a surface. The reaction was listed by rule, so the same pair may react faster in another way, and its molecules may never have been made. A complex may be held by a cap, and needn't be the lowest. Formulas show which atoms were joined at the start, and no multiple bonds.", "method": {"program": "PySCF 2.15.1, in Gaussian basis sets with density fitting. Elements beyond Kr have scalar-relativistic core potentials, and lighter ones no relativity.", "search": "The learned potential OrbMol-v2 searched each molecule's shapes, conformers and spins. It sought the path from random guesses with the bonds half made, and by drawing the free molecules together, and followed each saddle down on both sides. Isomers of one complex are taken to interconvert freely.", "structures": "The lowest few forms of each molecule and the lowest path's saddles were relaxed in ωB97X-D3(BJ), in def2-TZVP with def2-SVP on C and H. So were that path's intermediates, and the reactants' complex and the deepest one where the potential binds them by over 34 kJ/mol, in one whole spin. That functional also gave the harmonic vibrations (by finite differences), the dipoles, the Mayer bond orders and the Hirshfeld charges, whose free atoms are spherical, spin-restricted Hartree–Fock ones.", "energies": "Single points on those structures in def2-TZVPD, with no counterpoise correction. ωB97M-V is the main method, and each molecule has the spin that is lowest in it. Open shells are unrestricted, and so is a singlet saddle, pair's complex or molecule with a partly filled d shell, where ωB97X-D3(BJ) finds that lower. Those states were tested for stability only in that functional, from which the others start. The d⁰ molecules of Cr, Ru and Os were tested too, unless a doubt says otherwise, but are taken as open shells only where all four functionals prefer that by 8 kJ/mol or more, since exact exchange favours it. Other singlet molecules are restricted and untested. r²SCAN has no exact exchange, and usually puts barriers too low. Spin–orbit coupling is left out, but for the levels of free O, OH and halogen atoms, which are from separate first-order PBE0 runs in our DFT code.", "thermal_terms": "Ideal gases at 1 bar, of rigid rotors with unscaled harmonic vibrations, each in one conformer. The entropy of modes under about 100 cm⁻¹ is damped by Grimme's formula. All the methods share these terms.", "rates": "Transition-state theory from the free reactants over each saddle, with Eckart's tunnelling. That is in series with their meeting, as hard spheres 5 Å across, and with the products' parting, by detailed balance with such a meeting (or for a single product, with its falling apart at kT/h). They're forward rates, in the limit of high pressure, with any complex in a steady state. An error of 10 kJ/mol changes one eightfold at 300 °C. The shared entropies' error can be tenfold too, and isn't in the spread."}, "known_errors": ["Against measurements on small molecules, ωB97M-V missed three of our five marks. Its reaction enthalpies are off by 7 kJ/mol on average (8%) in 27 cases with no transition metal, which passed, and by 20 (24%) in 14 with one, which missed. Its 16 rates of abstraction are off threefold on average, which passed. Its 12 other rates are off twentyfold, and their changes between like cases by 106%, which missed. The worst are its only two of transition metals: Ti(NMe2)4 with NH3 is ten million times too slow, for no known reason, and Fe(CO)4 with H2, which changes spin, 20,000 times too fast. Its 20 activation energies are off by 7 kJ/mol (42%), which missed. In that order CCSD(T), which lacks that Ti case, is off by 6%, 16%, elevenfold, eightfold and 21%. Four more cases have no calculated rate. Nearly all the rates are of silanes and germanes, and none is of Mo, W, Ru, Rh or Ir, nor of an exchange between centres, a silylation, an addition to an oxo or a transfer of O.", "In 47 random cases with a rate, most of them small, a separate search from other random starts gave one over ten times higher in 1 (2%), by 300,000 times, and over ten times lower in 2.", "DFT refines only the potential's lowest saddle for a stage, unless that fails. ", "No site's model was checked against a measurement on a surface. So a small difference between two sites may be chance."], "molecules": {"MoOF4": {"spin": "singlet", "charges_e": ["Mo +1.13"], "dipole_D": 0.24, "symmetry_number": 4}, "SiCl(OSiH3)3": {"spin": "singlet", "reacting_bonds": ["Si–Cl 2.06 Å, order 1.12"], "charges_e": ["Si +0.57"], "dipole_D": 0.12, "symmetry_number": 3}, "Mo(OSi(OSiH3)3)ClF4": {"spin": "singlet", "reacting_bonds": ["Mo–Cl 2.31 Å, order 1.05", "Si–O 1.69 Å, order 0.87"], "charges_e": ["Mo +1.06", "Si +0.63"], "dipole_D": 3.52, "symmetry_number": 1}}, "the_parted_bond_in_the_product": "Si–Cl 3.46 Å, order 0.00", "reaction_enthalpy_at_298_K_kJ_mol": {"ωB97M-V": 17.3, "PW6B95-D3(BJ)": -2.0, "PBE0-D3(BJ)": 5.9, "r²SCAN-D4": -11.2, "range": "28.5 kJ/mol, 313% of their mean size", "signs": "differ"}, "of_which_zero_point_kJ_mol": 5.6, "reaction_entropy_at_298_K_J_mol_K": -187.9, "ωB97M-V_reaction_free_energy_at_1_bar_kJ_mol": {"100 °C": 87.7, "200 °C": 106.7, "300 °C": 125.3, "400 °C": 143.8}, "paths": [{"whole_spin": "singlet", "tries": 200, "path": "The lowest found. A lower one may exist.", "stages": [{"saddle_between": "the reactants' complex and the product, by descents on the potential, whose saddle is like this one", "imaginary_mode_cm-1": "141i", "enthalpy_over_the_free_reactants_at_298_K_kJ_mol": {"ωB97M-V": 116.2, "PW6B95-D3(BJ)": 101.6, "PBE0-D3(BJ)": 108.1, "r²SCAN-D4": 95.8, "range": "20.4 kJ/mol, 19% of their mean size", "signs": "agree"}, "of_which_zero_point_kJ_mol": 4.8, "entropy_at_298_K_J_mol_K": -207.9, "parting": ["Si–Cl 2.44 Å, order 0.47"], "forming": ["Mo–Cl 2.46 Å, order 0.72", "Si–O 1.87 Å, order 0.63"], "charge_on_the_first_reactants_atoms_e": 0.0, "structure_Å": "Mo 0.00 0.00 0.00; F 0.52 1.69 -0.42; F 0.94 -1.03 -1.20; F 1.48 -0.14 1.07; F -1.30 0.13 -1.28; O -1.08 0.18 1.33; Si 0.50 -0.08 4.21; H 0.55 1.23 3.51; H 1.78 -0.80 4.07; H 0.18 0.13 5.64; O -0.70 -1.01 3.56; Si -1.86 -1.10 2.45; Cl -0.74 -2.27 0.62; O -3.12 -0.09 2.57; Si -4.68 -0.39 3.04; H -5.36 -1.27 2.06; H -5.37 0.93 3.08; H -4.71 -1.01 4.38; O -2.63 -2.52 2.70; Si -2.23 -4.09 3.01; H -0.85 -4.18 3.53; H -2.34 -4.88 1.75; H -3.20 -4.61 4.01"}]}], "rates": {"°C": [100, 200, 300, 400], "log10_rate_constant_cm3_per_molecule_and_s": {"ωB97M-V": [-33.5, -29.8, -27.4, -25.7], "PW6B95-D3(BJ)": [-31.5, -28.2, -26.1, -24.5], "PBE0-D3(BJ)": [-32.4, -28.9, -26.7, -25.0], "r²SCAN-D4": [-30.7, -27.6, -25.5, -24.1], "range": [2.8, 2.2, 1.9, 1.6]}, "ωB97M-V_log10_chance_per_collision": [-23.9, -20.2, -17.8, -16.1], "ωB97M-V_limited_at_300_°C_by": "a saddle", "ωB97M-V_tunnelling_factor_at_the_highest_saddle": [1.0, 1.0, 1.0, 1.0]}, "run_times": ["search over shapes, conformers and spins, with the learned potential OrbMol-v2, 3 runs (6 to 23 atoms): 22 to 206 s each on 4 vCPUs (AMD EPYC, Intel Xeon).", "ωB97X-D3(BJ) relaxations and vibrations, and single points in four functionals, in PySCF (6 atoms): 175 s on 8 vCPUs (AMD EPYC).", "ωB97X-D3(BJ) relaxations and vibrations, and single points in four functionals, in PySCF (17 atoms): 846 s on 16 vCPUs (AMD EPYC).", "ωB97X-D3(BJ) relaxations and vibrations, and single points in four functionals, in PySCF (23 atoms): 6,141 s on 32 vCPUs (AMD EPYC).", "search for a reaction's path, with the learned potential OrbMol-v2, 2 runs (23 atoms): 867 to 1,354 s each on 16 vCPUs (AMD EPYC, Intel Xeon).", "ωB97X-D3(BJ) saddle search and vibrations, and single points in four functionals, in PySCF (23 atoms): 3,467 s on 32 vCPUs (Intel Xeon)."]}